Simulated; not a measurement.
{"formula": "BaCuAsS3", "space_group": "Pbam", "property": "Bader charges", "method": {"name": "r²SCAN, with Bader's analysis of the density", "program": "our DFT code", "known_error": "In our tests on over 100 crystals, our DFT code's and VASP's mean charges of an element differed by 0.01 e in the median, and by about 0.3 e at most, in perchlorates, where our DFT code's match a calculation with all the electrons."}, "notes": ["A Bader charge is not an oxidation state: in a salt it's usually smaller, and in an alloy it also counts how the atoms share the space.", "Our own script averages the atoms' charges, and gives any maximum of the density on a bond between two like atoms of a non-metal or metalloid to those atoms.", "The remaining notes are on the crystal's structure and ground state.", "r²SCAN puts Cu's and Ag's filled d levels too high, so such a compound's gap is typically 0.6 to 1.1 eV too narrow, and can close."], "values": {"mean_charges_e": {"Ba": 1.5, "Cu": 0.5, "As": 0.78, "S": -0.93}, "mean_basin_volumes_Å3": {"Ba": 26.2, "Cu": 14.3, "As": 24.1, "S": 27.8}}, "structure": {"cell": {"a": 11.617, "b": 12.328, "c": 8.305}, "sites": [["Ba", "4g", 0.0047, 0.1687, 0], ["Ba", "4h", 0.1712, 0.5268, 0.5], ["Cu", "8i", 0.2381, 0.321, 0.2449], ["As", "4g", 0.2082, 0.5424, 0], ["As", "4h", 0.0097, 0.2239, 0.5], ["S", "4g", 0.2375, 0.7295, 0], ["S", "4h", 0.1886, 0.7777, 0.5], ["S", "8i", 0.0391, 0.3402, 0.2916], ["S", "8i", 0.1725, 0.9921, 0.2014]], "relaxed_in": "r²SCAN", "starting_structure": "a guess, made by putting other elements into another crystal's structure, and relaxing or resizing it with learned potentials"}, "ground_state": {"method": "r²SCAN", "program": "our DFT code", "energy_above_hull_meV_per_atom": 0, "magnetic_order": "none"}, "run_times": {"this_property": ["Our DFT code, r²SCAN single point with Bader charges (48 atoms, 54 k-points): 55 s on 16 vCPUs (Intel Xeon)."]}}